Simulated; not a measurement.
{"formula": "CaPt4Al6", "space_group": "P-6m2", "property": "Bader charges", "method": {"name": "r²SCAN, with Bader's analysis of the density", "program": "our DFT code", "known_error": "In our tests on over 100 crystals, our DFT code's and VASP's mean charges of an element differed by 0.01 e in the median, and by about 0.3 e at most, in perchlorates, where our DFT code's match a calculation with all the electrons."}, "notes": ["Sites are numbered by element in the order of the structure's list, and are given only where an element's atoms differ by 0.05 e or more.", "A Bader charge is not an oxidation state: in a salt it's usually smaller, and in an alloy it also counts how the atoms share the space.", "Our own script averages the atoms' charges, and gives any maximum of the density on a bond between two like atoms of a non-metal or metalloid to those atoms.", "Electrons between the atoms, as in an electride, count as an atom's unless the density has a maximum there.", "The values leave out spin–orbit coupling."], "structure": {"cell": {"a": 7.273, "c": 4.016}, "sites": [["Ca", "1a", 0, 0, 0], ["Pt", "1c", "1/3", "2/3", 0], ["Pt", "3k", 0.7984, 0.2016, 0.5], ["Al", "3j", 0.5335, 0.4665, 0], ["Al", "3k", 0.1992, 0.8008, 0.5]], "relaxed_in": "r²SCAN", "starting_structure": "a guess, made by putting other elements into another crystal's structure, and relaxing or resizing it with learned potentials"}, "values": {"mean_charges_e": {"Ca": 1.44, "Pt": -3.24, "Al": 1.92}, "charges_of_unlike_sites_e": {"Pt1": -4.29, "Pt2": -2.89, "Al1": 1.95, "Al2": 1.9}, "mean_basin_volumes_Å3": {"Ca": 13.5, "Pt": 32.4, "Al": 6.8}}, "ground_state": {"method": "r²SCAN", "program": "our DFT code", "energy_above_hull_meV_per_atom": 28, "magnetic_order": "none"}, "run_times": {"this_property": ["Our DFT code, r²SCAN single point with Bader charges (11 atoms, 588 k-points): 34 s on 4 vCPUs (AMD EPYC)."]}}